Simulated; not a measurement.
{"formula": "TaMoPt6", "space_group": "Pmm2", "property": "Bader charges", "method": {"name": "r²SCAN, with Bader's analysis of the density", "program": "our DFT code", "known_error": "In our tests on over 100 crystals, our DFT code's and VASP's mean charges of an element differed by 0.01 e in the median, and by about 0.3 e at most, in perchlorates, where our DFT code's match a calculation with all the electrons."}, "notes": ["A Bader charge is not an oxidation state: in a salt it's usually smaller, and in an alloy it also counts how the atoms share the space.", "Our own script averages the atoms' charges, and gives any maximum of the density on a bond between two like atoms of a non-metal or metalloid to those atoms.", "Electrons between the atoms, as in an electride, count as an atom's unless the density has a maximum there.", "The values leave out spin–orbit coupling."], "values": {"mean_charges_e": {"Ta": 1.86, "Mo": 1.28, "Pt": -0.52}, "mean_basin_volumes_Å3": {"Ta": 11.7, "Mo": 12.2, "Pt": 16.5}}, "structure": {"cell": {"a": 4.577, "b": 5.522, "c": 4.873}, "sites": [["Ta", "1a", 0, 0, 0], ["Mo", "1d", 0.5, 0.5, 0.3208], ["Pt", "1b", 0, 0.5, 0.0128], ["Pt", "1c", 0.5, 0, 0.3166], ["Pt", "2g", 0, 0.253, 0.4968], ["Pt", "2h", 0.5, 0.2523, 0.8239]], "relaxed_in": "r²SCAN", "starting_structure": "a guess, made by putting other elements into another crystal's structure, and relaxing or resizing it with learned potentials"}, "ground_state": {"method": "r²SCAN", "program": "our DFT code", "energy_above_hull_meV_per_atom": 13, "magnetic_order": "none"}, "run_times": {"this_property": ["Our DFT code, r²SCAN single point with Bader charges (8 atoms, 756 k-points): 43 s on 4 vCPUs (AMD EPYC)."]}}